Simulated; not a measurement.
{"material": "Fm-3m HoAs(100) on F-43m BAs(110)", "family": "metals on semiconductors and insulators", "design": {"substrate": "BAs", "film": "HoAs", "fit": 1}, "method": "One abrupt interface between two stoichiometric slabs in vacuum, at 0 K, with the film strained to the substrate. Indices are on the axes of each space group's standard setting. Each crystal was relaxed beforehand in r²SCAN+rVV10 in VASP. The learned potential PET-MAD ranked its faces and endings, and with D3 chose the arrangement, and but for magnetic metals and some other magnets set the film's thinning and inner displacements and each slab's far face, which DFT holds as they are. r²SCAN+rVV10 in our DFT code (PAW, 480 eV, dipole correction) relaxed up to 6 Å on each side of the interface, and the same atoms of each slab alone, for up to three pairs of endings. The values are those of the pair with the highest work of separation less the cost of its two cuts, which is the potential's less what the bare slabs gain in DFT. Band edges are those of the unstrained bulk crystals in HSE06, plus any spin–orbit shift from r²SCAN in VASP, lined up by the atoms' potentials in each slab's middle, and followed to the interface along any field there.", "check_against_measurements": {"summary": "The barriers were compared with published measurements on 249 pairs, whatever face was measured and with a pair's two barriers related by its measured gap, and were 0.45 eV off for electrons and 0.53 for holes (root mean square), with the largest misses on wide gaps. Their differences between two substrates under one metal beat predicting none, though for electrons only narrowly without the gaps of over 5 eV, but those between two metals on one substrate didn't: they were 0.44 eV off against 0.38, though 70% of those measured at 0.2 eV or more had the right sign. The works were compared with those of 62 pairs, mostly from liquid drops on ceramics or glass and then raised by 28% (the median by which the solid metals' calculated surface energies exceed their liquids' measured surface tensions), and were 0.76 J/m² too high on average, most of all on nitrides, SiC and diamond, and their differences were worse than predicting none (1.04 against 0.54 J/m²). The dipole is unchecked. Where two metals' barriers were calculated to differ by 0.65 eV or more, the measured difference was typically a third of that, so a ranking of metals is the calculation's, and may not hold in real contacts. The 25 electron barriers that were calculated at 0.6 eV or less, with 1.5 eV or more for holes, were 0.5 eV too low on average. About a fifth of the library was added after this comparison: most of its magnets, ordered alloys and semimetals, every crystal of over 24 atoms, and those with Pr, Nd or a noble gas. Eleven electron barriers with those metals, seven of them Cr's, were then 0.77 eV off, or 0.43 without Cr on BN, which was 2.2 eV too low. Three more were stopped unfinished.", "properties": {"electron barrier": {"bar": "missed, with an error in a change of substrate of 0.63 eV, against a bar of 0.40 and 1.31 for predicting no change", "least_change_taken_as_resolved": "0.65 eV"}, "hole barrier": {"bar": "missed, with an error in a change of substrate of 0.80 eV, against a bar of 0.40 and 1.71 for predicting no change", "least_change_taken_as_resolved": "0.8 eV"}}, "failed": {"a barrier's change between two metals on one substrate": "an error of 0.44 eV, against a bar of 0.40 and 0.38 for predicting no change", "work of separation": "an error in a change of 1.04 J/m², against a bar of 0.45 and 0.54 for predicting no change"}}, "known_limit": "Against measurements of liquid metals on crystals with a gap, this method's works of separation did worse than predicting no change. They are those of ideal, clean faces, and can be many times the measured ones, above all on diamond, SiC and nitrides. Where our DFT code holds a lanthanide's 4f shell in the core, it uses pslibrary's PAW files with an added f projector. That projector was set by agreement with VASP, so a repeat in VASP isn't wholly independent. Our DFT code often warns that a k-mesh, which is shifted off Γ, lacks the crystal's symmetry. For 107 bulk crystals with that warning, the HSE06 gaps were within 0.1 eV of VASP's. Its effect on the slabs is untested.", "warnings": ["The 4f electrons of Ho are held in the core, as for a trivalent atom, by pslibrary's PAW files with an added f projector that was set by agreement with VASP.", "Nothing tests how far the two crystals would react in time, or whether this interface could be grown. Other faces, endings or oxygen contents can give very different values."], "caution": "Some of these results are doubtful; see the notes after them.", "substrate": {"formula": "BAs", "space_group": "F-43m", "lattice_lengths_A": [4.78, 4.78, 4.78], "face": "(110)", "cells_in_the_ending": 1, "outer_planes_before_relaxing": "BAs, BAs at 1.7 Å", "on_the_relaxed_bare_face": "each element's outermost atom lies at a depth of 0.0 Å for As and 0.5 Å for B", "hse06_gap_eV": 1.75, "r2scan_rvv10_gap_without_spin_orbit_coupling_eV": 1.34, "spin_orbit_coupling_included": true, "bare_ionisation_energy_eV": 5.45, "bare_electron_affinity_eV": 3.69}, "film": {"formula": "HoAs", "space_group": "Fm-3m", "lattice_lengths_A": [5.763, 5.763, 5.763], "face": "(100)", "cells_in_the_ending": 1, "outer_planes_before_relaxing": "HoAs, HoAs at 2.9 Å", "on_the_relaxed_bare_face": "each element's outermost atom lies at a depth of 0.0 Å for As and 0.2 Å for Ho", "note": "The lattice lengths are the unstrained crystal's, and the bare levels the strained film's.", "bare_work_function_eV": 3.96}, "fit": "6 cells of HoAs(100) on 6 of BAs(110), with [011] along [1-1-1], in 97.0 Å² and 216 atoms; the film is strained by +1.6% and −4.2% in the plane and +0.6% along its normal", "values": {"electron_barrier_eV": 1.19, "hole_barrier_eV": 0.57, "work_of_separation_J_per_m2": 0.54, "shortest_distance_across_A": 2.22, "interface_dipole_eV": -0.92}, "standard_errors": {}, "definitions": {"electron_barrier_eV": "The substrate's conduction edge less the Fermi level.", "hole_barrier_eV": "The Fermi level less the substrate's valence edge.", "work_of_separation_J_per_m2": "The energy to part the interface into two relaxed slabs, with the film still strained.", "shortest_distance_across_A": "The shortest distance between an atom of the substrate and one of the film.", "interface_dipole_eV": "How far joining raises the film's levels against the substrate's, from where a common vacuum level puts them."}, "search": ["the learned potential PET-MAD, with D3's dispersion, relaxed 32 placings, and has a work of separation of 0.65 J/m² for this one", "BAs ends, before relaxing and in one cell of its face, in BAs, BAs at 1.7 Å", "HoAs ends, before relaxing and in one cell of its face, in HoAs, HoAs at 2.9 Å", "the potential has no spin, and was given Y in place of Ho"], "other_endings": [], "bonding": "shortest distance across 2.22 Å (As–B, the film's atom first); contacts within 1.17 times their covalent radii and 0.7 Å of both atoms' shortest: As–B 1.0 per nm² at 2.22 Å, As–As 1.0 per nm² at 2.53 Å, Ho–B 2.1 per nm² at 2.71–3.13 Å, Ho–As 6.2 per nm² at 2.88–3.31 Å", "structure": {"cell_A": [[6.761, 4.78, 0.0], [-6.761, 9.561, 0.0], [0.0, 0.0, 48.0]], "symbols": "B As B As B As B As B As B As B As B As B As B As B As B As B As B As B As B As B As B As B As B As B As B As B As B As B As B As B As B As B As B As B As B As B As B As B As B As B As B As B As B As B As B As B As B As B As B As B As B As B As B As B As B As B As B As B As B As B As B As B As B As B As B As B As B As B As B As B As B As B As B As B As B As B As B As B As B As B As B As B As B As B As B As B As B As Ho As Ho As Ho As Ho As Ho As Ho As Ho As Ho As Ho As Ho As Ho As Ho As Ho As Ho As Ho As Ho As Ho As Ho As Ho As Ho As Ho As Ho As Ho As Ho As", "substrate_atoms": 168, "positions_from_the_learned_potential_A": [[-1.69, 6.9, 7.67], [-3.38, 5.9, 7.15], [-3.38, 9.56, 8.97], [-1.69, 8.39, 8.99], [-1.69, 7.16, 10.69], [-3.38, 5.97, 10.67], [-3.38, 4.78, 12.37], [-1.69, 8.37, 12.37], [-1.69, 7.17, 14.06], [-3.38, 5.98, 14.06], [-3.38, 4.78, 15.75], [-1.69, 8.37, 15.75], [-1.69, 7.17, 17.44], [-3.38, 5.98, 17.44], [-3.38, 9.56, 19.13], [-1.69, 8.37, 19.13], [-1.69, 7.17, 20.82], [-3.38, 5.98, 20.82], [-3.38, 4.78, 22.51], [-1.69, 8.37, 22.51], [-1.69, 7.17, 24.2], [-3.38, 5.98, 24.2], [3.38, 9.55, 25.86], [-1.69, 8.38, 25.86], [-1.69, 7.18, 27.51], [-3.37, 6.03, 27.55], [3.41, 9.38, 28.9], [-1.69, 8.24, 29.32], [-1.69, 11.68, 7.67], [-3.38, 10.68, 7.15], [3.38, 4.78, 8.97], [5.07, 3.61, 8.99], [-1.69, 11.94, 10.69], [-3.38, 10.75, 10.67], [-3.38, 9.56, 12.37], [-1.69, 13.15, 12.37], [-1.69, 11.95, 14.06], [-3.38, 10.76, 14.06], [-3.38, 9.56, 15.75], [5.07, 3.59, 15.75], [-1.69, 11.95, 17.44], [-3.38, 10.76, 17.44], [3.38, 4.78, 19.13], [5.07, 3.59, 19.13], [-1.69, 11.95, 20.82], [-3.38, 10.76, 20.82], [-3.38, 9.56, 22.51], [5.07, 3.59, 22.51], [-1.69, 11.95, 24.2], [-3.38, 10.76, 24.2], [-3.39, 9.56, 25.87], [-1.69, 13.14, 25.88], [-1.7, 11.95, 27.57], [-3.39, 10.76, 27.6], [-3.35, 9.38, 29.06], [-1.72, 13.07, 29.32], [1.69, 2.12, 7.67], [-0.0, 1.12, 7.15], [-0.0, 4.78, 8.97], [1.69, 3.61, 8.99], [1.69, 2.38, 10.69], [0.0, 1.19, 10.67], [0.0, 0.0, 12.37], [1.69, 3.59, 12.37], [1.69, 2.39, 14.06], [0.0, 1.2, 14.06], [0.0, 0.0, 15.75], [1.69, 3.59, 15.75], [1.69, 2.39, 17.44], [0.0, 1.2, 17.44], [-0.0, 4.78, 19.13], [1.69, 3.59, 19.13], [1.69, 2.39, 20.82], [0.0, 1.2, 20.82], [0.0, 0.0, 22.51], [1.69, 3.59, 22.51], [1.69, 2.39, 24.2], [-0.0, 1.2, 24.2], [-0.01, 14.33, 25.92], [1.69, 3.57, 25.88], [1.67, 2.36, 27.57], [0.01, 1.17, 27.65], [6.7, 4.78, 29.42], [1.66, 3.57, 29.29], [1.69, 6.9, 7.67], [-0.0, 5.9, 7.15], [-0.0, 9.56, 8.97], [1.69, 8.39, 8.99], [1.69, 7.16, 10.69], [0.0, 5.97, 10.67], [0.0, 4.78, 12.37], [1.69, 8.37, 12.37], [1.69, 7.17, 14.06], [0.0, 5.98, 14.06], [0.0, 4.78, 15.75], [1.69, 8.37, 15.75], [1.69, 7.17, 17.44], [0.0, 5.98, 17.44], [0.0, 9.56, 19.13], [1.69, 8.37, 19.13], [1.69, 7.17, 20.82], [0.0, 5.98, 20.82], [0.0, 4.78, 22.51], [1.69, 8.37, 22.51], [1.69, 7.17, 24.2], [-0.0, 5.98, 24.2], [0.01, 4.77, 25.86], [1.69, 8.37, 25.87], [1.7, 7.15, 27.54], [-0.01, 6.02, 27.54], [-0.02, 4.58, 28.89], [1.73, 8.35, 29.28], [1.69, 11.68, 7.67], [-0.0, 10.68, 7.15], [-0.0, 14.34, 8.97], [-5.07, 8.39, 8.99], [1.69, 11.94, 10.69], [0.0, 10.75, 10.67], [0.0, 9.56, 12.37], [-5.07, 8.37, 12.37], [-5.07, 7.17, 14.06], [0.0, 10.76, 14.06], [0.0, 9.56, 15.75], [-5.07, 8.37, 15.75], [1.69, 11.95, 17.44], [-0.0, 10.76, 17.44], [-0.0, 14.34, 19.13], [-5.07, 8.37, 19.13], [-5.07, 7.17, 20.82], [-0.0, 10.76, 20.82], [0.0, 9.56, 22.51], [-5.07, 8.37, 22.51], [-5.07, 7.17, 24.2], [-0.0, 10.76, 24.2], [0.0, 9.56, 25.87], [-5.08, 8.37, 25.9], [1.68, 11.93, 27.59], [-0.02, 10.78, 27.59], [-0.01, 9.31, 28.94], [-5.08, 8.39, 29.31], [5.07, 6.9, 7.67], [3.38, 5.9, 7.15], [3.38, 9.56, 8.97], [-1.69, 3.61, 8.99], [5.07, 7.16, 10.69], [3.38, 5.97, 10.67], [3.38, 4.78, 12.37], [-1.69, 3.59, 12.37], [-1.69, 2.39, 14.06], [3.38, 5.98, 14.06], [3.38, 4.78, 15.75], [-1.69, 3.59, 15.75], [5.07, 7.17, 17.44], [3.38, 5.98, 17.44], [3.38, 9.56, 19.13], [-1.69, 3.59, 19.13], [-1.69, 2.39, 20.82], [3.38, 5.98, 20.82], [3.38, 4.78, 22.51], [-1.69, 3.59, 22.51], [5.07, 7.17, 24.2], [3.38, 5.98, 24.2], [3.38, 4.76, 25.86], [-1.68, 3.58, 25.87], [-1.66, 2.37, 27.54], [3.4, 5.99, 27.57], [3.37, 4.57, 28.96], [-1.68, 3.54, 29.3], [-4.82, 7.22, 40.7], [-0.88, 12.4, 40.85], [-0.88, 12.4, 37.89], [-4.82, 7.22, 37.86], [-4.82, 7.23, 34.99], [-0.86, 12.42, 34.96], [-0.96, 12.36, 32.05], [-4.82, 7.21, 31.52], [-2.57, 4.03, 40.7], [1.37, 9.21, 40.85], [1.38, 9.21, 37.89], [-2.57, 4.03, 37.86], [-2.57, 4.04, 35.0], [1.37, 9.22, 34.96], [1.37, 9.15, 32.05], [-2.61, 4.08, 32.24], [-0.32, 0.85, 40.7], [3.63, 6.02, 40.85], [3.63, 6.02, 37.89], [-0.31, 0.84, 37.86], [-0.31, 0.85, 34.96], [3.65, 6.03, 34.93], [3.61, 6.05, 32.01], [-0.27, 0.8, 31.47], [-1.44, 9.61, 40.7], [-4.26, 10.01, 40.85], [-4.26, 10.01, 37.89], [-1.44, 9.61, 37.86], [-1.44, 9.61, 34.98], [-4.28, 9.99, 34.9], [-4.17, 10.09, 31.98], [-1.41, 9.64, 32.17], [0.81, 6.42, 40.7], [-2.01, 6.82, 40.85], [-2.01, 6.82, 37.89], [0.81, 6.42, 37.86], [0.8, 6.4, 34.94], [-2.02, 6.84, 34.95], [-1.96, 6.83, 32.0], [0.79, 6.36, 32.06], [3.06, 3.24, 40.7], [0.25, 3.63, 40.85], [0.25, 3.63, 37.89], [3.07, 3.23, 37.86], [3.06, 3.24, 35.0], [0.24, 3.61, 34.94], [0.22, 3.62, 31.9], [3.06, 3.27, 32.25]], "relaxed_positions_A": [[-1.69, 6.9, 7.67], [-3.38, 5.9, 7.15], [-3.38, 9.56, 8.97], [-1.69, 8.39, 8.99], [-1.69, 7.16, 10.69], [-3.38, 5.97, 10.67], [-3.38, 4.78, 12.37], [-1.69, 8.37, 12.37], [-1.69, 7.17, 14.06], [-3.38, 5.98, 14.06], [-3.38, 4.78, 15.75], [-1.69, 8.37, 15.75], [-1.69, 7.17, 17.44], [-3.38, 5.98, 17.44], [-3.38, 9.56, 19.13], [-1.69, 8.37, 19.13], [-1.69, 7.17, 20.82], [-3.38, 5.98, 20.82], [-3.38, 4.78, 22.51], [-1.69, 8.37, 22.51], [-1.69, 7.17, 24.2], [-3.38, 5.98, 24.2], [3.38, 9.55, 25.88], [-1.69, 8.38, 25.88], [-1.7, 7.19, 27.54], [-3.37, 6.03, 27.56], [3.4, 9.37, 28.93], [-1.74, 8.27, 29.31], [-1.69, 11.68, 7.67], [-3.38, 10.68, 7.15], [3.38, 4.78, 8.97], [5.07, 3.61, 8.99], [-1.69, 11.94, 10.69], [-3.38, 10.75, 10.67], [-3.38, 9.56, 12.37], [-1.69, 13.15, 12.37], [-1.69, 11.95, 14.06], [-3.38, 10.76, 14.06], [-3.38, 9.56, 15.75], [5.07, 3.59, 15.75], [-1.69, 11.95, 17.44], [-3.38, 10.76, 17.44], [3.38, 4.78, 19.13], [5.07, 3.59, 19.13], [-1.69, 11.95, 20.82], [-3.38, 10.76, 20.82], [-3.38, 9.56, 22.51], [5.07, 3.59, 22.51], [-1.69, 11.95, 24.2], [-3.38, 10.76, 24.2], [-3.39, 9.56, 25.89], [-1.69, 13.13, 25.89], [-1.7, 11.93, 27.55], [-3.38, 10.73, 27.61], [-3.36, 9.54, 29.27], [-1.69, 13.05, 29.31], [1.69, 2.12, 7.67], [-0.0, 1.12, 7.15], [-0.0, 4.78, 8.97], [1.69, 3.61, 8.99], [1.69, 2.38, 10.69], [0.0, 1.19, 10.67], [0.0, 0.0, 12.37], [1.69, 3.59, 12.37], [1.69, 2.39, 14.06], [0.0, 1.2, 14.06], [0.0, 0.0, 15.75], [1.69, 3.59, 15.75], [1.69, 2.39, 17.44], [0.0, 1.2, 17.44], [0.0, 4.78, 19.13], [1.69, 3.59, 19.13], [1.69, 2.39, 20.82], [0.0, 1.2, 20.82], [0.0, 0.0, 22.51], [1.69, 3.59, 22.51], [1.69, 2.39, 24.2], [0.0, 1.2, 24.2], [-0.01, 14.33, 25.91], [1.68, 3.57, 25.89], [1.68, 2.34, 27.54], [0.0, 1.16, 27.63], [6.71, 4.78, 29.39], [1.68, 3.51, 29.29], [1.69, 6.9, 7.67], [-0.0, 5.9, 7.15], [-0.0, 9.56, 8.97], [1.69, 8.39, 8.99], [1.69, 7.16, 10.69], [0.0, 5.97, 10.67], [0.0, 4.78, 12.37], [1.69, 8.37, 12.37], [1.69, 7.17, 14.06], [0.0, 5.98, 14.06], [0.0, 4.78, 15.75], [1.69, 8.37, 15.75], [1.69, 7.17, 17.44], [0.0, 5.98, 17.44], [0.0, 9.56, 19.13], [1.69, 8.37, 19.13], [1.69, 7.17, 20.82], [0.0, 5.98, 20.82], [0.0, 4.78, 22.51], [1.69, 8.37, 22.51], [1.69, 7.17, 24.2], [0.0, 5.98, 24.2], [0.0, 4.77, 25.87], [1.69, 8.36, 25.89], [1.69, 7.13, 27.56], [-0.02, 6.0, 27.57], [-0.01, 4.52, 28.9], [1.72, 8.34, 29.29], [1.69, 11.68, 7.67], [-0.0, 10.68, 7.15], [-0.0, 14.34, 8.97], [-5.07, 8.39, 8.99], [1.69, 11.94, 10.69], [0.0, 10.75, 10.67], [0.0, 9.56, 12.37], [-5.07, 8.37, 12.37], [-5.07, 7.17, 14.06], [0.0, 10.76, 14.06], [0.0, 9.56, 15.75], [-5.07, 8.37, 15.75], [1.69, 11.95, 17.44], [0.0, 10.76, 17.44], [0.0, 14.34, 19.13], [-5.07, 8.37, 19.13], [-5.07, 7.17, 20.82], [0.0, 10.76, 20.82], [0.0, 9.56, 22.51], [-5.07, 8.37, 22.51], [-5.07, 7.17, 24.2], [0.0, 10.76, 24.2], [0.0, 9.56, 25.88], [-5.08, 8.36, 25.91], [1.66, 11.93, 27.62], [-0.02, 10.75, 27.61], [-0.04, 9.33, 29.06], [-5.06, 8.42, 29.29], [5.07, 6.9, 7.67], [3.38, 5.9, 7.15], [3.38, 9.56, 8.97], [-1.69, 3.61, 8.99], [5.07, 7.16, 10.69], [3.38, 5.97, 10.67], [3.38, 4.78, 12.37], [-1.69, 3.59, 12.37], [-1.69, 2.39, 14.06], [3.38, 5.98, 14.06], [3.38, 4.78, 15.75], [-1.69, 3.59, 15.75], [5.07, 7.17, 17.44], [3.38, 5.98, 17.44], [3.38, 9.56, 19.13], [-1.69, 3.59, 19.13], [-1.69, 2.39, 20.82], [3.38, 5.98, 20.82], [3.38, 4.78, 22.51], [-1.69, 3.59, 22.51], [5.07, 7.17, 24.2], [3.38, 5.98, 24.2], [3.38, 4.75, 25.86], [-1.68, 3.57, 25.88], [-1.67, 2.34, 27.52], [3.39, 5.97, 27.57], [3.39, 4.55, 28.99], [-1.71, 3.47, 29.29], [-4.77, 7.33, 40.54], [-0.83, 12.51, 40.7], [-0.83, 12.51, 37.74], [-4.77, 7.33, 37.71], [-4.78, 7.34, 34.87], [-0.8, 12.52, 34.87], [-0.9, 12.48, 32.02], [-4.79, 7.3, 31.54], [-2.52, 4.14, 40.54], [1.42, 9.32, 40.7], [1.42, 9.32, 37.74], [-2.52, 4.14, 37.71], [-2.53, 4.13, 34.86], [1.42, 9.32, 34.86], [1.39, 9.26, 32.02], [-2.57, 4.24, 32.08], [-0.27, 0.96, 40.54], [3.68, 6.13, 40.7], [3.68, 6.13, 37.74], [-0.26, 0.95, 37.71], [-0.25, 0.94, 34.85], [3.7, 6.13, 34.81], [3.66, 6.19, 31.95], [-0.24, 0.91, 31.42], [-1.39, 9.72, 40.54], [-4.21, 10.12, 40.7], [-4.21, 10.12, 37.74], [-1.39, 9.72, 37.71], [-1.4, 9.72, 34.84], [-4.22, 10.1, 34.77], [-4.12, 10.22, 31.78], [-1.34, 9.78, 32.01], [0.86, 6.53, 40.54], [-1.96, 6.93, 40.7], [-1.96, 6.93, 37.74], [0.86, 6.53, 37.71], [0.85, 6.51, 34.83], [-1.98, 6.94, 34.85], [-1.92, 6.95, 31.97], [0.82, 6.45, 31.95], [3.11, 3.35, 40.54], [0.3, 3.74, 40.7], [0.3, 3.74, 37.74], [3.12, 3.34, 37.71], [3.1, 3.33, 34.87], [0.28, 3.7, 34.84], [0.29, 3.73, 31.91], [3.13, 3.44, 32.13]], "largest_force_eV_per_A": 0.064}, "notes_on_the_results": {"warnings": ["Alone, the slab of BAs has states deep in its gap, as a face that isn't fully reconstructed does. Its bare levels, the dipole and the work may therefore be far from a real surface's, and so may the line-up where the crystals hardly bond.", "HoAs has few states at its Fermi level, which its faces, strain or doping can therefore move, and it's calculated without spin–orbit coupling."]}, "run_times": ["structure search with the learned potential PET-MAD and D3 (216 atoms): 476 s on 16 vCPUs (AMD EPYC).", "r²SCAN+rVV10 potentials and edges of a bulk crystal in our DFT code (2 atoms): 4 s on 16 vCPUs (AMD EPYC).", "HSE06 band edges of a bulk crystal in our DFT code (2 atoms): 8 s on 16 vCPUs (Intel Xeon).", "r²SCAN+rVV10 relaxation of a slab in our DFT code, 3 runs (48 to 216 atoms): 28 to 990 s each on 16 vCPUs (Intel Xeon).", "r²SCAN+rVV10 single point of a slab in our DFT code, 2 runs (168 to 216 atoms): 408 to 1,636 s each on 60 vCPUs (Intel Xeon).", "r²SCAN+rVV10 single point of a slab in our DFT code (48 atoms): 96 s on 16 vCPUs (Intel Xeon)."]}